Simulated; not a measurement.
{"material": "Fd-3m Si(100) on I4₁/a SrMoO₄(001)", "family": "junctions of semiconductors and insulators", "design": {"substrate": "SrMoO4", "film": "Si", "fit": 1}, "method": "One abrupt interface between two stoichiometric slabs in vacuum, at 0 K, with the film strained to the substrate. Indices are on the axes of each space group's standard setting. Each crystal was relaxed beforehand in r²SCAN+rVV10 in VASP. The learned potential PET-MAD ranked its faces and endings, and with D3 chose the arrangement, and but for magnetic metals and some other magnets set the film's thinning and inner displacements and each slab's far face, which DFT holds as they are. r²SCAN+rVV10 in our DFT code (PAW, 480 eV, dipole correction) relaxed up to 6 Å on each side of the interface, and the same atoms of each slab alone, for up to three pairs of endings. The values are those of the pair with the highest work of separation less the cost of its two cuts, which is the potential's less what the bare slabs gain in DFT. Band edges are those of the unstrained bulk crystals in HSE06, plus any spin–orbit shift from r²SCAN in VASP, lined up by the atoms' potentials in each slab's middle, and followed to the interface along any field there.", "check_against_measurements": {"summary": "The valence offsets were compared with published measurements on 103 pairs, whatever face was measured, and the conduction offsets on 40, many of them derived from measured gaps. They were 0.91 and 0.93 eV off (root mean square). Half of the valence offsets were within 0.38 eV, but 19 missed by over 1 eV, and the worst by 3.9 eV. Sorted afterwards, those with a face that is said to be made neutral by a partly filled plane, or with a warning of a field, did no better than predicting no change, and those with a gap of over 6 eV were about 1.2 eV off. The work and the dipole are unchecked. About a fifth of the library was added after this comparison: most of its magnets, ordered alloys and semimetals, every crystal of over 24 atoms, and those with Pr, Nd or a noble gas.", "properties": {"valence offset": {"bar": "missed, with a mean error in a change of 0.92 eV, against a bar of 0.35 and 1.76 for predicting no change", "least_change_taken_as_resolved": "0.95 eV"}, "conduction offset": {"bar": "missed, with a mean error in a change of 0.70 eV, against a bar of 0.35 and 1.42 for predicting no change", "least_change_taken_as_resolved": "0.95 eV"}}}, "known_limit": "Our DFT code often warns that a k-mesh, which is shifted off Γ, lacks the crystal's symmetry. For 107 bulk crystals with that warning, the HSE06 gaps were within 0.1 eV of VASP's. Its effect on the slabs is untested.", "warnings": ["Nothing tests how far the two crystals would react in time, or whether this interface could be grown. Other faces, endings or oxygen contents can give very different values."], "caution": "Some of these results are doubtful; see the notes after them.", "substrate": {"formula": "SrMoO4", "space_group": "I4_1/a", "lattice_lengths_A": [5.392, 5.392, 11.893], "face": "(001)", "cells_in_the_ending": 1, "outer_planes_before_relaxing": "O₂, SrMo at 1.0 Å, O₂ at 2.0 Å, O₂ at 3.0 Å", "on_the_relaxed_bare_face": "each element's outermost atom lies at a depth of 0.0 Å for O, 1.0 Å for Sr and 1.0 Å for Mo", "hse06_gap_eV": 5.18, "r2scan_rvv10_gap_without_spin_orbit_coupling_eV": 4.1, "spin_orbit_coupling_included": true, "bare_ionisation_energy_eV": 8.21, "bare_electron_affinity_eV": 3.02}, "film": {"formula": "Si", "space_group": "Fd-3m", "lattice_lengths_A": [5.431, 5.431, 5.431], "face": "(100)", "cells_in_the_ending": 1, "outer_planes_before_relaxing": "Si, Si at 1.4 Å, Si at 2.7 Å", "note": "The lattice lengths are the unstrained crystal's, and the bare levels the strained film's.", "hse06_gap_eV": 1.12, "r2scan_rvv10_gap_without_spin_orbit_coupling_eV": 0.72, "spin_orbit_coupling_included": false, "bare_ionisation_energy_eV": 5.23, "bare_electron_affinity_eV": 4.12}, "fit": "2 cells of Si(100) on 1 of SrMoO₄(001), with [010] along [100], in 29.1 Å² and 80 atoms; the film is strained by −0.7% and −0.7% in the plane and +0.7% along its normal", "values": {"valence_offset_eV": 4.65, "conduction_offset_eV": 0.59, "work_of_separation_J_per_m2": 0.89, "shortest_distance_across_A": 1.76, "interface_dipole_eV": 1.68, "alignment": "staggered (type II), with the lower conduction edge in SrMoO₄ and the higher valence edge in Si"}, "standard_errors": {"valence_offset_eV": 0.2, "conduction_offset_eV": 0.2, "interface_dipole_eV": 0.2}, "definitions": {"valence_offset_eV": "The film's valence edge less the substrate's.", "conduction_offset_eV": "The film's conduction edge less the substrate's.", "work_of_separation_J_per_m2": "The energy to part the interface into two relaxed slabs, with the film still strained.", "shortest_distance_across_A": "The shortest distance between an atom of the substrate and one of the film.", "interface_dipole_eV": "How far joining raises the film's levels against the substrate's, from where a common vacuum level puts them.", "standard_errors": "Rough allowances for tied endings, a field in a slab, charge in r²SCAN's bands or a semimetal's gap on the k-mesh. They aren't statistical, and leave out the method's own error."}, "search": ["the learned potential PET-MAD, with D3's dispersion, relaxed 32 placings, and has a work of separation of 1.12 J/m² for this one", "SrMoO₄ ends, before relaxing and in one cell of its face, in O₂, SrMo at 1.0 Å, O₂ at 2.0 Å, O₂ at 3.0 Å", "Si ends, before relaxing and in one cell of its face, in Si, Si at 1.4 Å, Si at 2.7 Å", "the far face of Si, away from the interface, is capped with hydrogen, which the count of atoms includes"], "other_endings": [], "bonding": "shortest distance across 1.76 Å (Si–O, the film's atom first); contacts within 1.17 times their covalent radii and 0.7 Å of both atoms' shortest: Si–O 3.4 per nm² at 1.76 Å, Si–Sr 3.4 per nm² at 3.06 Å", "structure": {"cell_A": [[5.392, 0.0, 0.0], [0.0, 5.392, 0.0], [0.0, 0.0, 60.48]], "symbols": "O O Sr Mo O O O O Sr Mo O O O O Sr Mo O O O O Sr Mo O O O O Sr Mo O O O O Sr Mo O O O O Sr Mo O O Si Si Si Si Si Si Si Si Si Si Si Si Si Si Si Si Si H H Si Si Si Si Si Si Si Si Si Si Si Si Si Si Si Si Si H H", "substrate_atoms": 42, "positions_from_the_learned_potential_A": [[0.83, 4.21, 7.84], [4.55, 1.18, 7.84], [2.69, 2.7, 8.81], [5.39, 0.0, 8.83], [4.1, 4.54, 9.75], [1.29, 0.85, 9.75], [1.27, 3.49, 10.77], [4.12, 1.9, 10.77], [2.69, 0.0, 11.74], [5.39, 2.7, 11.73], [4.63, 3.95, 12.72], [0.76, 1.44, 12.72], [3.46, 1.42, 13.74], [1.93, 3.97, 13.74], [5.39, 5.39, 14.72], [2.7, 2.7, 14.72], [1.42, 1.93, 15.7], [3.97, 3.46, 15.7], [3.97, 0.76, 16.71], [1.42, 4.63, 16.71], [5.39, 2.7, 17.69], [2.7, 5.39, 17.69], [1.93, 1.27, 18.67], [3.46, 4.12, 18.67], [0.76, 4.12, 19.68], [4.63, 1.27, 19.68], [2.7, 2.7, 20.66], [5.39, 5.39, 20.66], [4.12, 4.63, 21.64], [1.27, 0.76, 21.64], [1.29, 3.47, 22.71], [4.11, 1.92, 22.7], [2.69, 5.39, 23.59], [5.39, 2.7, 23.64], [4.61, 3.94, 24.64], [0.76, 1.45, 24.66], [3.37, 1.29, 25.77], [2.0, 4.0, 25.78], [0.05, 0.0, 26.53], [2.84, 2.72, 26.68], [1.62, 2.15, 27.96], [4.23, 3.37, 27.47], [4.25, 0.15, 51.26], [0.44, 1.26, 49.96], [4.48, 2.61, 48.6], [3.11, 1.28, 47.23], [4.45, 5.32, 45.87], [0.41, 1.27, 44.5], [4.45, 2.62, 43.14], [3.1, 1.27, 41.77], [4.45, 5.32, 40.4], [0.41, 1.27, 39.04], [4.45, 2.62, 37.67], [3.1, 1.27, 36.3], [4.45, 5.32, 34.93], [0.4, 1.27, 33.52], [4.4, 2.68, 32.19], [3.08, 1.26, 30.86], [4.83, 0.41, 29.55], [4.64, 5.15, 52.64], [3.21, 1.19, 51.47], [1.55, 2.85, 51.26], [3.13, 3.96, 49.96], [1.78, 5.31, 48.6], [0.41, 3.97, 47.23], [1.75, 2.62, 45.87], [3.1, 3.97, 44.5], [1.75, 5.32, 43.14], [0.41, 3.97, 41.77], [1.75, 2.62, 40.4], [3.1, 3.97, 39.04], [1.75, 5.32, 37.67], [0.41, 3.97, 36.3], [1.75, 2.62, 34.93], [3.1, 3.97, 33.62], [1.78, 5.24, 32.2], [0.37, 4.0, 30.77], [1.19, 2.05, 29.64], [1.94, 2.46, 52.64], [0.51, 3.88, 51.47]], "relaxed_positions_A": [[0.83, 4.21, 7.84], [4.55, 1.18, 7.84], [2.69, 2.7, 8.81], [5.39, 0.0, 8.83], [4.1, 4.54, 9.75], [1.29, 0.85, 9.75], [1.27, 3.49, 10.77], [4.12, 1.9, 10.77], [2.69, 0.0, 11.74], [5.39, 2.7, 11.73], [4.63, 3.95, 12.72], [0.76, 1.44, 12.72], [3.46, 1.42, 13.74], [1.93, 3.97, 13.74], [5.39, 5.39, 14.72], [2.7, 2.7, 14.72], [1.42, 1.93, 15.7], [3.97, 3.46, 15.7], [3.97, 0.76, 16.71], [1.42, 4.63, 16.71], [5.39, 2.7, 17.69], [2.7, 5.39, 17.69], [1.93, 1.27, 18.67], [3.46, 4.12, 18.67], [0.76, 4.12, 19.68], [4.63, 1.27, 19.68], [2.7, 2.7, 20.66], [5.39, 5.39, 20.66], [4.12, 4.63, 21.64], [1.27, 0.76, 21.64], [1.29, 3.46, 22.65], [4.11, 1.92, 22.66], [2.7, 5.38, 23.66], [5.4, 2.69, 23.61], [4.64, 3.95, 24.59], [0.74, 1.43, 24.61], [3.37, 1.28, 25.76], [1.99, 3.95, 25.72], [0.07, -0.0, 26.56], [2.83, 2.7, 26.69], [1.61, 2.21, 27.97], [4.22, 3.41, 27.42], [4.23, 0.18, 51.25], [0.42, 1.29, 49.95], [4.46, 2.64, 48.58], [3.09, 1.31, 47.22], [4.44, 5.34, 45.86], [0.39, 1.3, 44.49], [4.44, 2.65, 43.12], [3.09, 1.3, 41.75], [4.44, 5.34, 40.39], [0.39, 1.3, 39.02], [4.44, 2.65, 37.65], [3.09, 1.3, 36.29], [4.44, 5.34, 34.92], [0.39, 1.3, 33.5], [4.38, 2.7, 32.18], [3.07, 1.29, 30.84], [4.8, 0.42, 29.52], [4.63, 5.18, 52.62], [3.19, 1.21, 51.46], [1.54, 2.87, 51.25], [3.12, 3.99, 49.95], [1.77, 5.33, 48.58], [0.4, 4.0, 47.22], [1.74, 2.65, 45.86], [3.09, 4.0, 44.49], [1.74, 5.34, 43.12], [0.39, 4.0, 41.75], [1.74, 2.65, 40.39], [3.09, 4.0, 39.02], [1.74, 5.34, 37.65], [0.39, 4.0, 36.29], [1.74, 2.65, 34.92], [3.09, 4.0, 33.61], [1.77, 5.26, 32.18], [0.35, 4.03, 30.76], [1.16, 2.06, 29.67], [1.93, 2.48, 52.62], [0.5, 3.91, 51.46]], "largest_force_eV_per_A": 0.013}, "notes_on_the_results": {"warnings": ["Alone, the slab of Si has states deep in its gap, as a face that isn't fully reconstructed does. Its bare levels, the dipole and the work may therefore be far from a real surface's, and so may the line-up where the crystals hardly bond.", "In r²SCAN's narrower gaps the two crystals' bands overlap, so charge that passes between them may make the offsets too small."]}, "run_times": ["structure search with the learned potential PET-MAD and D3 (80 atoms): 242 s on 16 vCPUs (AMD EPYC).", "r²SCAN+rVV10 potentials and edges of a bulk crystal in our DFT code, 2 runs (2 to 12 atoms): 5 to 10 s each on 16 vCPUs (Intel Xeon).", "HSE06 band edges of a bulk crystal in our DFT code, 2 runs (2 to 12 atoms): 6 to 11 s each on 16 vCPUs (AMD EPYC, Intel Xeon).", "r²SCAN+rVV10 relaxation of a slab in our DFT code, 3 runs (38 to 80 atoms): 48 to 524 s each on 16 vCPUs (Intel Xeon).", "r²SCAN+rVV10 single point of a slab in our DFT code, 3 runs (38 to 80 atoms): 17 to 90 s each on 16 vCPUs (Intel Xeon)."]}